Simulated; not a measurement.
{"property": "how strain changes a point defect's energies", "host": "germanium", "formula": "Ge", "defect": "B on a site of Ge paired with P on a site of Ge", "symbol": "B_Ge–P_Ge", "method": "Plane-wave PAW DFT, in a supercell of 256 sites with one k-point away from Γ, Gaussian smearing of 0.01 eV and no symmetry, at 0 K and without vibrations, dispersion or spin–orbit coupling. Each charge starts from its own lowest site, structure and spin, which a search of many sites, rebonded shapes and random moves had found in r²SCAN and HSE06, without strain and with an older build. HSE06 relaxed the atoms to 0.005 eV/Å without strain, and to 0.01 at each strain of the series. DD-r²SCAN and r²SCAN each moved the atoms again, without strain. Each method has its own lattice and elastic constants, and its cutoff's middle is 390 eV in HSE06, 450 eV in DD-r²SCAN and 450 eV in r²SCAN. DD-r²SCAN is a dielectric-dependent global hybrid on r²SCAN, whose 5.8% of exact exchange is the inverse of r²SCAN's optical permittivity. Each relaxed cell was searched for lower electronic states. A strained one starts from the unstrained structure and magnetic order, so another form may come lower under strain. Dipoles come from the stress less the perfect supercell's, averaged over the defect's own symmetry.", "known_error": "Against measurements, and as a share of their mean size, HSE06 missed the volumes of 12 dopants in Si, Ge, GaAs and diamond by 20% on average, the pressure shifts of 16 levels in Si, Ge, GaAs and InP by 19%, and the traceless dipoles of 6 defects in Si and diamond by 26%, with every clear sign right. Most of those levels' shifts are largely the band's own. No other host was checked, and so no oxide or nitride.", "definitions": "Strain and stress are positive in tension. The conventional cell's a lies along x and its b in the plane of x and y, and tensors are listed as xx, yy, zz, yz, xz and xy. The elastic dipole is minus the formation energy's slope in the strain, with the atoms' chemical potentials fixed. The relaxation volume is that energy's slope in the pressure, where 1 Å³ is 6.24 meV/GPa. It's the crystal's change of volume at a fixed number of sites. An atom's listed neighbours are only its nearest, and may leave out bonds that are over about a tenth longer. Germanium's gap and conduction edge are taken at L, as in the real crystal, though a method can put Γ lower. Under biaxial strain the crystal is a film on the named plane with a free face, and under uniaxial stress a bar along the named direction with free sides, both by linear elasticity. Slopes are for the printed orientation under each equivalent plane or direction. The series takes at each sign the one that lowers the energy most, as if the defect could turn.", "notes": ["In this host relaxation volumes, and the slopes that follow from them, depend on the supercell's size. In r²SCAN a larger supercell changed 9 of 13 tested states' relaxation volumes in this host by 12 to 36%."], "host_crystal": {"space_group": "Fd-3m", "a_b_c_Å": {"HSE06": [5.686, 5.686, 5.686], "DD-r²SCAN": [5.667, 5.667, 5.667], "r²SCAN": [5.676, 5.676, 5.676]}, "volume_per_atom_Å3": {"HSE06": 22.98, "DD-r²SCAN": 22.75, "r²SCAN": 22.86}, "bulk_modulus_GPa": {"HSE06": 72, "DD-r²SCAN": 74, "r²SCAN": 72}, "elastic_constants_in_HSE06_GPa": {"C11": 128, "C12": 44, "C44": 68}, "band_gap_eV": {"HSE06": 0.74, "DD-r²SCAN": 0.67, "r²SCAN": 0.43}, "gap_under_pressure_meV_per_GPa": {"HSE06": 50.6, "DD-r²SCAN": 48.3, "r²SCAN": 46.5}}, "states": [{"charge": 0, "net_spin_μB": 0, "structure_in_HSE06": {"point_group_within_0.04_Å": "3m", "in_words": "One P has 1 B at 2.07 Å and 3 Ge at 2.45 Å, and lies 0.27 Å from a site of Ge, which in the perfect crystal has 4 neighbours at a mean 2.46 Å. One B has 1 P at 2.07 Å and 3 Ge at 2.18 Å, and lies on a site of Ge, which in the perfect crystal has 4 neighbours at a mean 2.46 Å. The host's other largest moves are Ge by 0.33 Å, Ge by 0.33 Å and Ge by 0.32 Å.", "nearest_atoms_Å": ["P -0.60 -0.60 0.60", "B 0.60 0.60 -0.60", "Ge 1.89 -0.60 -1.89", "Ge -0.60 1.89 -1.89", "Ge 1.89 1.89 0.60", "Ge 0.65 -2.09 2.09", "Ge -2.09 0.65 2.09", "Ge -2.09 -2.09 -0.65"]}, "Bader_charges_and_volumes_in_HSE06": "P -0.64 e and 24.1 Å³; B -0.12 e and 12.3 Å³", "elastic_dipole_eV": {"HSE06": [-12.9, -12.9, -12.9, 0.2, 0.2, -0.2], "DD-r²SCAN": [-12.5, -12.5, -12.5, 0.2, 0.2, -0.2], "r²SCAN": [-12.3, -12.3, -12.3, 0.2, 0.2, -0.2]}, "relaxation_volume_Å3": {"HSE06": -28.6, "DD-r²SCAN": -27.2, "r²SCAN": -27.4}, "slopes_of_the_formation_energy": {"meV_per_%_of_biaxial_strain": {"(0 0 1), (0 1 0), (1 0 0)": {"HSE06": 168, "DD-r²SCAN": 163, "r²SCAN": 160}}, "meV_per_%_of_strain_under_uniaxial_stress": {"[1 1 0], [1 0 -1], [0 1 -1]": {"HSE06": 85, "DD-r²SCAN": 82, "r²SCAN": 81}, "[1 -1 0], [0 1 1], [1 0 1]": {"HSE06": 80, "DD-r²SCAN": 78, "r²SCAN": 76}}}}], "agreement_of_the_methods": "Each of the defect's volumes and slopes has 3 methods. Of the 4 that aren't close to zero, they agree on every sign, and their range is a median 5% of the largest size.", "series_in_HSE06": {"hydrostatic_pressure": {"volume_change_%": [-1.5, 0.0, 1.5], "pressure_GPa": [1.13, 0.0, -1.04], "band_gap_eV": [0.796, 0.74, 0.686], "charge_0": {"change_in_formation_energy_meV": [-198, 0, 189], "mean_distance_from_P_to_its_1_nearest_B_Å": [2.056, 2.067, 2.08], "mean_distance_from_B_to_its_1_nearest_P_Å": [2.056, 2.067, 2.08]}}, "biaxial_strain_on_(0 0 1)_unless_another_is_named": {"strain_%": [-2.0, -1.0, 0.0, 1.0, 2.0], "stress_GPa": [-3.05, -1.47, 0.0, 1.36, 2.62], "volume_change_per_unit_strain": 1.3, "band_gap_eV": [0.715, 0.735, 0.74, 0.598, 0.45], "charge_0": {"change_in_formation_energy_meV": [-351, -172, 0, 165, 322], "mean_distance_from_P_to_its_1_nearest_B_Å": [2.047, 2.057, 2.067, 2.078, 2.089], "mean_distance_from_B_to_its_1_nearest_P_Å": [2.047, 2.057, 2.067, 2.078, 2.089]}}, "uniaxial_stress_along_[1 1 0]_unless_another_is_named": {"strain_%": [-1.0, 0.0, 1.0], "stress_GPa": [-1.42, 0.0, 1.35], "volume_change_per_unit_strain": 0.64, "band_gap_eV": [0.639, 0.74, 0.616], "charge_0": {"direction": ["[1 1 0]", null, "[1 -1 0]"], "change_in_formation_energy_meV": [-86, 0, 78], "mean_distance_from_P_to_its_1_nearest_B_Å": [2.057, 2.067, 2.066], "mean_distance_from_B_to_its_1_nearest_P_Å": [2.057, 2.067, 2.066]}}}, "run_times": ["HSE06 relaxation and search for lower states of the perfect supercell, in the DFT code (256 atoms): 84 s on one H200.", "HSE06 relaxation and search for lower states, in the DFT code (256 atoms): 92 s on one H200.", "HSE06 relaxations and searches for lower states under strain of the perfect supercell, in the DFT code, 4 runs (256 atoms): 146 to 266 s each on one H200.", "HSE06 relaxations and searches for lower states under strain, in the DFT code (256 atoms): 623 s on one H200.", "DD-r²SCAN relaxation and search for lower states of the perfect supercell, in the DFT code (256 atoms): 108 s on one H200.", "DD-r²SCAN relaxation and search for lower states, in the DFT code (256 atoms): 114 s on one H200.", "r²SCAN relaxation and search for lower states of the perfect supercell, in the DFT code (256 atoms): 252 s on 32 vCPUs (AMD EPYC).", "r²SCAN relaxation and search for lower states, in the DFT code (256 atoms): 328 s on 32 vCPUs (AMD EPYC)."]}